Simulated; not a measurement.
{"formula": "Lu2BiO2", "space_group": "I4/mmm", "property": "plasma frequency and Fermi velocity", "method": {"name": "r²SCAN", "program": "The DFT code and BoltzTraP2 26.3.1", "known_error": "In our tests on 28 metals, its plasma frequencies missed the measured ones by 13% in the median and were mostly too high, most of all in the magnets Fe and FeSn, at 1.7 and 2.6 times the measured."}, "notes": ["BoltzTraP2 interpolated the bands from 525 irreducible k-points. The sums over the Fermi surface are at 300 K, without spin–orbit coupling. The plasma frequency is Drude's, unscreened. All electrons are taken to have one mean free path λ, which isn't calculated. Correlations that make electrons heavier are left out."], "values": {"plasma_frequency_eV": 5.03, "rms_fermi_velocity_1e5_m_per_s": 13.1, "resistivity_times_mean_free_path_1e-16_ohm_m2": 25.5, "lowest_plasma_frequency_eV": 0.31, "highest_plasma_frequency_eV": 6.16, "resistivity_times_mean_free_path_along_best_axis_1e-16_ohm_m2": 17.0, "resistivity_times_mean_free_path_along_worst_axis_1e-16_ohm_m2": null}, "structure": {"cell": {"a": 3.791, "c": 13.222}, "sites": [["Lu", "4e", 0, 0, 0.3313], ["Bi", "2a", 0, 0, 0], ["O", "4d", 0, 0.5, 0.25]], "relaxed_in": "r²SCAN", "starting_structure": "a guess, made by putting other elements into another crystal's structure, and relaxing or resizing it with learned potentials"}, "ground_state": {"method": "r²SCAN", "program": "dft", "energy_above_hull_meV_per_atom": 0, "magnetic_order": "none"}, "notes_on_the_results": {"notes": ["The plasma frequency is 6.16 eV in the ab plane and 0.31 along c, with a root mean square of 5.03.", "The resistivity times λ is 17.0 × 10⁻¹⁶ Ω m² in the ab plane and 6200 along c, with a harmonic mean of 25.5. A product of over 999 isn't given as a value, since it is only rough, and the k-mesh's noise can make it far too low."]}, "run_times": {"this_property": ["r²SCAN single point with band energies, 4 runs (5 atoms, 512 k-points): from 8 s (bands at 87 k-points) to 16 s (bands at 210 k-points) on 4 vCPUs (AMD EPYC), summing to 53 s.", "r²SCAN single point with band energies (5 atoms, 512 k-points, bands at 525 k-points): 9 s on 16 vCPUs (AMD EPYC).", "BoltzTraP2, band interpolation and Boltzmann transport, 3 runs (5 atoms, 2 bands): from 4 s (87 irreducible k-points) to 6 s (525 irreducible k-points) on 4 vCPUs (Intel Xeon), summing to 15 s.", "Together these used 6.9 vCPU-minutes."]}}